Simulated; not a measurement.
{"series": "Adsorption of NHx on Si(111), with one H on each top Si atom", "what_changes": "the number of H", "about": "These values are gathered from the members' own records, and the series may have further members that aren't given here. A pair of members is compared in the methods that have both. The methods disagree on it if two put it in opposite orders, each by more than any stated margin, and it's otherwise too close to tell if one is within that margin. Signs are counted likewise. A percentage is null where the mean size is within the margin. Agreement between methods doesn't show that they're right.", "quantities": [{"quantity": "adsorption energy, in eV", "methods_and_checks": ["Plane-wave PAW DFT, with one adsorbate in a periodic slab's cell. A learned potential proposed the poses, r²SCAN+rVV10 relaxed the best, and the other functionals took its lowest structure, which they relaxed again on metals and left as it was elsewhere, so another form may be lower in them. Each value is for the lowest structure found in which the adsorbate stays whole, counted from the clean slab and the free adsorbate, and is negative for binding. A member that reacted in every start, or in effect in its lowest structure, is missing. Reactions weren't searched for and no barrier was calculated, so a member with no remark on a lower product may be only metastable too. Members can also differ in their cell, as each one's coverage shows, and unlike surfaces in their slab's thickness and in how fully they're ended."], "members": [{"member": "N", "note": "0.9 per nm²; N bonded to the surface's Si at 1.73 Å, reaching below the outermost atoms; the search also met a lower product of a reaction, at -4.08 eV in r²SCAN+rVV10; its class is unchecked against measurements", "r²SCAN+rVV10": -4.05, "rev-vdW-DF2": -4.31, "RPBE-D3": -3.85, "HSE06-D3": -4.03, "ωB97M-V": -4.07}, {"member": "NH2", "note": "0.9 per nm²; N bonded to the surface's Si at 1.72 Å, with 1 Si–Si bond of the slab opened; the search also met a lower product of a reaction, at -1.73 eV in r²SCAN+rVV10; that product may have a partly filled band, so its energy may depend more than usual on the coverage; its class is unchecked against measurements; its own record has a doubt", "r²SCAN+rVV10": -1.19, "rev-vdW-DF2": -1.34, "RPBE-D3": -1.14, "HSE06-D3": -1.22, "ωB97M-V": -1.18}, {"member": "NH3", "note": "0.9 per nm²; no bond to the surface; its class is unchecked against measurements", "r²SCAN+rVV10": -0.13, "rev-vdW-DF2": -0.12, "RPBE-D3": -0.1, "HSE06-D3": -0.13, "ωB97M-V": -0.17}], "agreement": {"margin": 0.05, "all methods": {"on_each_member's_sign": {"agree": 3, "disagree": 0}, "on_each_pair's_order": {"agree": 3, "disagree": 0}}, "rev-vdW-DF2 against r²SCAN+rVV10": {"on_each_member's_sign": {"agree": 3, "disagree": 0}, "on_each_pair's_order": {"agree": 3, "disagree": 0}, "mean_difference": -0.133, "mean_absolute_difference_as_percent_of_the_mean_size": 7.8, "mean_absolute_difference_in_changes_between_members_as_percent_of_their_mean_size": 6.9}, "RPBE-D3 against r²SCAN+rVV10": {"on_each_member's_sign": {"agree": 3, "disagree": 0}, "on_each_pair's_order": {"agree": 3, "disagree": 0}, "mean_difference": 0.0933, "mean_absolute_difference_as_percent_of_the_mean_size": 5.2, "mean_absolute_difference_in_changes_between_members_as_percent_of_their_mean_size": 4.3}, "HSE06-D3 against r²SCAN+rVV10": {"on_each_member's_sign": {"agree": 3, "disagree": 0}, "on_each_pair's_order": {"agree": 3, "disagree": 0}, "mean_difference": -0.00333, "mean_absolute_difference_as_percent_of_the_mean_size": 0.9, "mean_absolute_difference_in_changes_between_members_as_percent_of_their_mean_size": 1.3}, "ωB97M-V against r²SCAN+rVV10": {"on_each_member's_sign": {"agree": 3, "disagree": 0}, "on_each_pair's_order": {"agree": 3, "disagree": 0}, "mean_difference": -0.0167, "mean_absolute_difference_as_percent_of_the_mean_size": 1.3, "mean_absolute_difference_in_changes_between_members_as_percent_of_their_mean_size": 1.3}}}]}